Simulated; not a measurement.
{"series": "Wet etching by OH⁻, with 3 further water molecules: Ge(SiH₃)–H, with H or OH on the centre", "what_changes": "the number of OH groups on the centre", "about": "These values are gathered from the members' own records, and the series may have further members that aren't given here. A pair of members is compared in the methods that have both. The methods disagree on it if two put it in opposite orders, each by more than any stated margin, and it's otherwise too close to tell if one is within that margin. Signs are counted likewise. A percentage is null where the mean size is within the margin. Agreement between methods doesn't show that they're right.", "quantities": [{"quantity": "the free-energy barrier at 25 °C, in kJ/mol, as the largest rise from the separate reactants, their complex or an intermediate", "methods_and_checks": ["Each cluster is a free molecule, whose name gives the bond that breaks after a dash, or as atoms 1 and 2 of its SMILES, and one step's rate isn't a film's etch rate. The functionals' values are def2-TZVPD single points by PySCF 2.15.1, in SMD water unless another continuum is named, on B3LYP-D4's structures, which a learned potential proposed, and with B3LYP-D4's vibrations. Any CCSD(T) is Psi4 1.11's DLPNO, with MP2's correction to the basis limit and ωB97M-V's solvation. The separate reactants are the cluster alone, and the etchant with its waters, each at 1 mol/L but for water, which is pure. Every method's barrier is along the path whose top is the lowest found by ωB97M-V, though it may start from a minimum beside that path, and every method's highest free energy is on that same path, which needn't be the lowest by the other methods. These calculations missed their check against measurements. ωB97M-V's barriers are 13 kJ/mol (17%) off on average for molecules in water, and order 49 of 53 clearly different pairs rightly, but its differences are about as far off as the measured ones are large. Against films' etch rates it's 27 kJ/mol (30%) off for Si, Ge and their compounds, and 44 (54%) too low for metals' oxides. It orders only 24 of 35 clear pairs of films rightly, and wrongly makes nitride faster than silica in dilute HF, and Ge slower than Si in H₂O₂.", "Water's own path also runs in such a bath, so a barrier above water's doesn't mean that this etchant slows the step."], "members": [{"member": "GeH₂(SiH₃)–H", "note": "Direct.", "ωB97M-V": 120.5, "PBE0-D3(BJ)": 121.8, "r²SCAN-D4": 119.2, "LC-ωPBE-D3(BJ)": 127.3, "CCSD(T)": 132.9, "ωB97M-V in C-PCM": 121.9}, {"member": "GeH(SiH₃)(OH)–H", "note": "Associative. Its record lists a doubt.", "ωB97M-V": 95.5, "PBE0-D3(BJ)": 95.6, "r²SCAN-D4": 88.8, "LC-ωPBE-D3(BJ)": 103.9, "CCSD(T)": 108.2, "ωB97M-V in C-PCM": 90.8}, {"member": "Ge(SiH₃)(OH)₂–H", "note": "Associative.", "ωB97M-V": 86.9, "PBE0-D3(BJ)": 83.7, "r²SCAN-D4": 75.3, "LC-ωPBE-D3(BJ)": 96.1, "CCSD(T)": 98.3, "ωB97M-V in C-PCM": 77.7}], "agreement": {"margin": 4.0, "all methods": {"on_each_member's_sign": {"agree": 3, "disagree": 0}, "on_each_pair's_order": {"agree": 3, "disagree": 0}}, "PBE0-D3(BJ) against ωB97M-V": {"on_each_member's_sign": {"agree": 3, "disagree": 0}, "on_each_pair's_order": {"agree": 3, "disagree": 0}, "mean_difference": -0.6, "mean_absolute_difference_as_percent_of_the_mean_size": 1.5, "mean_absolute_difference_in_changes_between_members_as_percent_of_their_mean_size": 13.4}, "r²SCAN-D4 against ωB97M-V": {"on_each_member's_sign": {"agree": 3, "disagree": 0}, "on_each_pair's_order": {"agree": 3, "disagree": 0}, "mean_difference": -6.53, "mean_absolute_difference_as_percent_of_the_mean_size": 6.5, "mean_absolute_difference_in_changes_between_members_as_percent_of_their_mean_size": 30.7}, "LC-ωPBE-D3(BJ) against ωB97M-V": {"on_each_member's_sign": {"agree": 3, "disagree": 0}, "on_each_pair's_order": {"agree": 3, "disagree": 0}, "mean_difference": 8.13, "mean_absolute_difference_as_percent_of_the_mean_size": 8.1, "mean_absolute_difference_in_changes_between_members_as_percent_of_their_mean_size": 7.1}, "CCSD(T) against ωB97M-V": {"on_each_member's_sign": {"agree": 3, "disagree": 0}, "on_each_pair's_order": {"agree": 3, "disagree": 0}, "mean_difference": 12.2, "mean_absolute_difference_as_percent_of_the_mean_size": 12.1, "mean_absolute_difference_in_changes_between_members_as_percent_of_their_mean_size": 3.9}, "ωB97M-V in C-PCM against ωB97M-V": {"on_each_member's_sign": {"agree": 3, "disagree": 0}, "on_each_pair's_order": {"agree": 3, "disagree": 0}, "mean_difference": -4.17, "mean_absolute_difference_as_percent_of_the_mean_size": 5.1, "mean_absolute_difference_in_changes_between_members_as_percent_of_their_mean_size": 31.5}}}, {"quantity": "the path's highest free energy above the separate reactants at 25 °C, in kJ/mol", "methods_and_checks": ["Each cluster is a free molecule, whose name gives the bond that breaks after a dash, or as atoms 1 and 2 of its SMILES, and one step's rate isn't a film's etch rate. The functionals' values are def2-TZVPD single points by PySCF 2.15.1, in SMD water unless another continuum is named, on B3LYP-D4's structures, which a learned potential proposed, and with B3LYP-D4's vibrations. Any CCSD(T) is Psi4 1.11's DLPNO, with MP2's correction to the basis limit and ωB97M-V's solvation. The separate reactants are the cluster alone, and the etchant with its waters, each at 1 mol/L but for water, which is pure. Every method's barrier is along the path whose top is the lowest found by ωB97M-V, though it may start from a minimum beside that path, and every method's highest free energy is on that same path, which needn't be the lowest by the other methods. These calculations missed their check against measurements. ωB97M-V's barriers are 13 kJ/mol (17%) off on average for molecules in water, and order 49 of 53 clearly different pairs rightly, but its differences are about as far off as the measured ones are large. Against films' etch rates it's 27 kJ/mol (30%) off for Si, Ge and their compounds, and 44 (54%) too low for metals' oxides. It orders only 24 of 35 clear pairs of films rightly, and wrongly makes nitride faster than silica in dilute HF, and Ge slower than Si in H₂O₂.", "Water's own path also runs in such a bath, so a barrier above water's doesn't mean that this etchant slows the step."], "members": [{"member": "GeH₂(SiH₃)–H", "ωB97M-V": 120.5, "PBE0-D3(BJ)": 121.8, "r²SCAN-D4": 119.2, "LC-ωPBE-D3(BJ)": 127.3, "CCSD(T)": 132.9, "ωB97M-V in C-PCM": 121.9}, {"member": "GeH(SiH₃)(OH)–H", "ωB97M-V": 95.5, "PBE0-D3(BJ)": 95.6, "r²SCAN-D4": 88.8, "LC-ωPBE-D3(BJ)": 103.9, "CCSD(T)": 108.2, "ωB97M-V in C-PCM": 90.8}, {"member": "Ge(SiH₃)(OH)₂–H", "ωB97M-V": 86.9, "PBE0-D3(BJ)": 83.7, "r²SCAN-D4": 75.3, "LC-ωPBE-D3(BJ)": 96.1, "CCSD(T)": 98.3, "ωB97M-V in C-PCM": 77.7}], "agreement": {"margin": 4.0, "all methods": {"on_each_member's_sign": {"agree": 3, "disagree": 0}, "on_each_pair's_order": {"agree": 3, "disagree": 0}}, "PBE0-D3(BJ) against ωB97M-V": {"on_each_member's_sign": {"agree": 3, "disagree": 0}, "on_each_pair's_order": {"agree": 3, "disagree": 0}, "mean_difference": -0.6, "mean_absolute_difference_as_percent_of_the_mean_size": 1.5, "mean_absolute_difference_in_changes_between_members_as_percent_of_their_mean_size": 13.4}, "r²SCAN-D4 against ωB97M-V": {"on_each_member's_sign": {"agree": 3, "disagree": 0}, "on_each_pair's_order": {"agree": 3, "disagree": 0}, "mean_difference": -6.53, "mean_absolute_difference_as_percent_of_the_mean_size": 6.5, "mean_absolute_difference_in_changes_between_members_as_percent_of_their_mean_size": 30.7}, "LC-ωPBE-D3(BJ) against ωB97M-V": {"on_each_member's_sign": {"agree": 3, "disagree": 0}, "on_each_pair's_order": {"agree": 3, "disagree": 0}, "mean_difference": 8.13, "mean_absolute_difference_as_percent_of_the_mean_size": 8.1, "mean_absolute_difference_in_changes_between_members_as_percent_of_their_mean_size": 7.1}, "CCSD(T) against ωB97M-V": {"on_each_member's_sign": {"agree": 3, "disagree": 0}, "on_each_pair's_order": {"agree": 3, "disagree": 0}, "mean_difference": 12.2, "mean_absolute_difference_as_percent_of_the_mean_size": 12.1, "mean_absolute_difference_in_changes_between_members_as_percent_of_their_mean_size": 3.9}, "ωB97M-V in C-PCM against ωB97M-V": {"on_each_member's_sign": {"agree": 3, "disagree": 0}, "on_each_pair's_order": {"agree": 3, "disagree": 0}, "mean_difference": -4.17, "mean_absolute_difference_as_percent_of_the_mean_size": 5.1, "mean_absolute_difference_in_changes_between_members_as_percent_of_their_mean_size": 31.5}}}]}